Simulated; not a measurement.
{"series": "Local modes of Ba_Hf–N_O in monoclinic HfO₂, by charge", "what_changes": "the charge", "about": "These values are gathered from the members' own records, and the series may have further members that aren't given here. A pair of members is compared in the methods that have both. The methods disagree on it if two put it in opposite orders, each by more than any stated margin, and it's otherwise too close to tell if one is within that margin. Signs are counted likewise. A percentage is null where the mean size is within the margin. Agreement between methods doesn't show that they're right.", "quantities": [{"quantity": "the harmonic wavenumber of the highest local vibrational mode of the defect's light atoms and their neighbours, in cm⁻¹", "methods_and_checks": ["Plane-wave PAW DFT in VASP, by finite displacements, in cells of 64 to 224 sites. Each method relaxes the defect itself, on one fixed lattice. A mode counts as local only outside the host's phonon bands, so a defect with none may still vibrate faster than one whose mode lies in a gap between them. Another method's value is for the mode that is highest in r²SCAN, though it may not be that method's own highest. It's r²SCAN's value times their ratio, which may be from a smaller cell or fewer k-points. A small v is a vacancy. For modes of heavier atoms, r²SCAN passed a check against 45 measured lines in semiconductors, with none in an oxide. It found no mode for one. Its harmonic values of the rest were 2.0% off on average and 9% at worst, and its changes between defects in one host were 8% off, with the right sign in 269 of the 270 that were over 3%. HSE06 was about 2% off, and PBEsol and RPBE 3 to 4% too low."], "members": [{"member": "-1", "note": "In r²SCAN it lies 10% above the host's phonon bands. The light atom with the largest share is N (63%), which is nearest to O at 1.50 Å and Hf at 2.06 Å.", "r²SCAN": 902.0, "HSE06": 946.0, "PBEsol": 895.0, "RPBE": 879.0}, {"member": "+2", "note": "In r²SCAN it lies 37% above the host's phonon bands. The light atom with the largest share is N (61%), which is nearest to O at 1.34 Å and O at 1.39 Å.", "r²SCAN": 1122.0, "HSE06": 1197.0, "PBEsol": 1096.0, "RPBE": 1085.0}, {"member": "+3", "note": "In r²SCAN it lies 65% above the host's phonon bands. The light atom with the largest share is N (61%), which is nearest to O at 1.25 Å and O at 1.28 Å.", "r²SCAN": 1350.0, "HSE06": 1457.0, "PBEsol": 1365.0, "RPBE": 1355.0}], "agreement": {"margin": 10.0, "all methods": {"on_each_member's_sign": {"agree": 3, "disagree": 0}, "on_each_pair's_order": {"agree": 3, "disagree": 0}}, "HSE06 against r²SCAN": {"on_each_member's_sign": {"agree": 3, "disagree": 0}, "on_each_pair's_order": {"agree": 3, "disagree": 0}, "mean_difference": 75.3, "mean_absolute_difference_as_percent_of_the_mean_size": 6.7, "mean_absolute_difference_in_changes_between_members_as_percent_of_their_mean_size": 14.1}, "PBEsol against r²SCAN": {"on_each_member's_sign": {"agree": 3, "disagree": 0}, "on_each_pair's_order": {"agree": 3, "disagree": 0}, "mean_difference": -6.0, "mean_absolute_difference_as_percent_of_the_mean_size": 1.4, "mean_absolute_difference_in_changes_between_members_as_percent_of_their_mean_size": 9.2}, "RPBE against r²SCAN": {"on_each_member's_sign": {"agree": 3, "disagree": 0}, "on_each_pair's_order": {"agree": 3, "disagree": 0}, "mean_difference": -18.3, "mean_absolute_difference_as_percent_of_the_mean_size": 1.9, "mean_absolute_difference_in_changes_between_members_as_percent_of_their_mean_size": 9.4}}}]}